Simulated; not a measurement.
{"formula": "Ba2BiCu2S5", "space_group": "C2/m", "property": "plasma frequency and Fermi velocity", "method": {"name": "r²SCAN", "program": "The DFT code and BoltzTraP2 26.3.1", "known_error": "In our tests on 28 metals, its plasma frequencies missed the measured ones by 13% in the median and were mostly too high, most of all in the magnets Fe and FeSn, at 1.7 and 2.6 times the measured."}, "notes": ["BoltzTraP2 interpolated the bands from 637 irreducible k-points. The sums over the Fermi surface are at 300 K, without spin–orbit coupling. The plasma frequency is Drude's, unscreened. All electrons are taken to have one mean free path λ, which isn't calculated. Correlations that make electrons heavier are left out."], "structure": {"cell": {"a": 13.602, "b": 4.081, "c": 9.437, "beta": 115.33}, "sites": [["Ba", "4i", 0.1786, 0, 0.7097], ["Bi", "2a", 0, 0, 0], ["Cu", "4i", 0.4374, 0, 0.6869], ["S", "2d", 0, 0.5, 0.5], ["S", "4i", 0.1448, 0, 0.3208], ["S", "4i", 0.3848, 0, 0.0711]], "relaxed_in": "r²SCAN", "starting_structure": "a guess, made by putting other elements into another crystal's structure, and relaxing or resizing it with learned potentials"}, "values": {"plasma_frequency_eV": 1.32, "rms_fermi_velocity_1e5_m_per_s": 1.93, "resistivity_times_mean_free_path_1e-16_ohm_m2": 56.9, "lowest_plasma_frequency_eV": 0.43, "highest_plasma_frequency_eV": 2.04, "resistivity_times_mean_free_path_along_best_axis_1e-16_ohm_m2": 24.5, "resistivity_times_mean_free_path_along_worst_axis_1e-16_ohm_m2": 490}, "ground_state": {"method": "r²SCAN", "program": "dft", "energy_above_hull_meV_per_atom": 5, "magnetic_order": "none"}, "notes_on_the_results": {"notes": ["The plasma frequency is 2.04 eV along b, 0.92 along a and 0.43 normal to the ab plane, with a root mean square of 1.32. On their own k-mesh, these sums have 0.42 states per eV and atom at the Fermi level.", "The resistivity times λ is 24.5 × 10⁻¹⁶ Ω m² along b, 102 at 3° from a and 490 at 3° from the normal to the ab plane, with a harmonic mean of 56.9."]}, "run_times": {"this_property": ["r²SCAN single point with band energies, 5 runs (10 atoms, 200 k-points): from 12 s (bands at 88 k-points) to 22 s (bands at 637 k-points) on 16 vCPUs (AMD EPYC), summing to 80 s.", "BoltzTraP2, band interpolation and Boltzmann transport, 3 runs (10 atoms, 5 bands): from 3 s (88 irreducible k-points) to 4 s (637 irreducible k-points) on 4 vCPUs (AMD EPYC), summing to 10 s.", "Together these used 22 vCPU-minutes."]}}